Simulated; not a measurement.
{"what": "Exchange of hydroxide, oxide or water for C₆H₆O₂, to give Te(VI) with 2 × catecholate, at a net charge of −1", "ligand": {"name": "catecholate", "as_a_neutral_molecule": "C₆H₆O₂", "SMILES_without_its_movable_protons,_and_with_its_donors_numbered": "[O-:1]c1ccccc1[O-:2]"}, "about": "An equilibrium in water at 25 °C and infinite dilution, of the sort that decides what wet etches, cleans and polishes dissolve and keep in solution. A complex here has one central atom, and is given in its lowest form found, with whatever number of bound waters that has. Ions and ligands are crossed to fill series, so many of these species would really precipitate, polymerise or react further, or form too slowly to be seen, and none of that is considered.", "series": ["Exchange of hydroxide, oxide or water for C₆H₆O₂, to give M(VI) with 2 × catecholate, at a net charge of −1", "Exchange of hydroxide, oxide or water for L, with a charge of 0, to give Te(VI) with 2 × L, at a net charge of −1", "Exchange of hydroxide, oxide or water for C₆H₆O₂, to give Te(VI) with n × catecholate, at a net charge of −1", "Exchange of hydroxide, oxide or water for C₆H₆O₂, to give Te(VI) with 2 × catecholate, at a net charge of q"], "method": "The learned potential OrbMol-v2, with a cheap continuum and corrections from DFT, searched the number of bound waters, the donors, the protons' places, the shape and the conformation. The lowest forms were then relaxed in B3LYP-D4 by PySCF, in C-PCM water with SMD's radii, with def2-SVP on H to F, def2-TZVP on heavier atoms (less the main groups' f functions), and diffuse functions on N, chalcogens and halogens.", "no_result": "No stable form of Te(VI) with 2 × catecholate, at a net charge of −1, was found. As DFT relaxed it: in 9 attempts, a ligand came off the centre. That doesn't show that there is none.", "run_times": ["a search by a learned potential (OrbMol-v2, with a cheap continuum), with single points and forces by B3LYP-D4 in C-PCM water in PySCF, 2 runs (23 atoms): 517 to 859 s each on 8 vCPUs (AMD EPYC).", "relaxation of the likeliest forms by B3LYP-D4 in C-PCM water, in PySCF, 2 runs (23 atoms): 165 to 736 s each on 8 vCPUs (AMD EPYC).", "a search by a learned potential (OrbMol-v2, with a cheap continuum), with single points by B3LYP-D4 in C-PCM water in PySCF, 2 runs (3 to 14 atoms): 18 to 140 s each on 8 vCPUs (AMD EPYC).", "relaxation of the likeliest forms by B3LYP-D4 in C-PCM water, in PySCF, 2 runs (3 to 14 atoms): 17 to 51 s each on 4 vCPUs (AMD EPYC).", "vibrations by B3LYP-D4 in C-PCM water, in PySCF, 2 runs (3 to 14 atoms): 5 to 352 s each on 4 vCPUs (AMD EPYC).", "def2-TZVPD single points in PySCF, in four functionals in SMD water, and in ωB97M-V also in C-PCM and a vacuum, 6 runs (3 to 20 atoms): 11 to 1,060 s each on 4 vCPUs (AMD EPYC, Intel Xeon).", "def2-TZVPD single points in PySCF, in four functionals in SMD water, and in ωB97M-V also in C-PCM and a vacuum (23 atoms): 623 s on 8 vCPUs (AMD EPYC).", "vibrations by B3LYP-D4 in C-PCM water, in PySCF, 2 runs (20 to 23 atoms): 493 to 680 s each on 16 vCPUs (AMD EPYC, Intel Xeon).", "a search of outer waters by a learned potential (OrbMol-v2, with a cheap continuum), 4 runs (50 to 56 atoms): 992 to 1,349 s each on 32 vCPUs (AMD EPYC).", "relaxation with outer waters by B3LYP-D4 in C-PCM water, in PySCF, 4 runs (50 to 56 atoms): 470 to 1,247 s each on 16 vCPUs (AMD EPYC, Intel Xeon).", "vibrations with outer waters by B3LYP-D4 in C-PCM water, in PySCF, 9 runs (50 to 56 atoms): 1,084 to 2,591 s each on 32 vCPUs (AMD EPYC, Intel Xeon).", "def2-TZVPD single points in PySCF, in three functionals in SMD water (56 atoms): 1,110 s on 32 vCPUs (AMD EPYC).", "def2-TZVPD single points in PySCF, in three functionals in SMD water, 3 runs (50 atoms): 753 to 996 s each on 16 vCPUs (AMD EPYC, Intel Xeon).", "a search by a learned potential (OrbMol-v2, with a cheap continuum), with single points and forces by B3LYP-D4 in C-PCM water in PySCF (34 atoms): 1,665 s on 16 vCPUs (AMD EPYC).", "relaxation of the likeliest forms by B3LYP-D4 in C-PCM water, in PySCF (31 atoms): 1,217 s on 16 vCPUs (AMD EPYC)."]}